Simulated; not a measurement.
{"formula": "FrNa2BS3", "space_group": "Pmmn", "property": "effective masses", "method": {"name": "r²SCAN+rVV10 without spin–orbit coupling or phonons, as the bare bands' conductivity masses, averaged over each edge's carriers at 300 K", "program": "The DFT code and BoltzTraP2 26.3.1", "known_error": "In our tests against HSE06 with spin–orbit coupling, r²SCAN's mean masses were 8% off for the electrons of 12 semiconductors and 13% off for the holes of nine, which were mostly too light."}, "notes": ["A carrier's mass is the harmonic mean over directions.", "The distance to the next band is the least at one k-point, among the states within 0.1 eV of the edge.", "Coordinates of k are in the reciprocal axes of the conventional cell.", "The remaining notes are on the crystal's structure and ground state.", "Nearly all the compounds of Fr from which the hull is built are copies of like elements' compounds, so a missing competing phase is likelier than usual.", "The gap in r²SCAN+rVV10 is typically 20 to 30% too narrow, by our tests."], "values": {"electron_mass_mₑ": 1.7, "electron_masses_by_direction_mₑ": {"along a": 0.82, "along c": 3.6, "along b": 4.2}, "electron_density_of_states_mass_mₑ": 2.8, "effective_density_of_conduction_states_at_300_K_per_cm3": 1.2e+20, "conduction_bottom_at": "Γ", "distance_to_the_next_conduction_band_eV": 0.19, "hole_mass_mₑ": 1.4, "hole_masses_by_direction_mₑ": {"along a": 0.78, "along c": 1.4, "along b": 11}, "hole_density_of_states_mass_mₑ": 2.1, "effective_density_of_valence_states_at_300_K_per_cm3": 7.6e+19, "valence_top_at": "zone-boundary point k = (0, 0, 0.5)", "distance_to_the_next_valence_band_eV": 0.0}, "structure": {"origin_choice": 2, "cell": {"a": 7.063, "b": 7.301, "c": 6.733}, "sites": [["Fr", "2a", 0.25, 0.25, 0.1187], ["Na", "4e", 0.25, 0.5256, 0.6291], ["B", "2b", 0.25, 0.75, 0.2264], ["S", "2b", 0.25, 0.75, 0.9575], ["S", "4f", 0.5279, 0.25, 0.6314]], "relaxed_in": "r²SCAN+rVV10", "starting_structure": "a guess, made by putting other elements into another crystal's structure, with its cell estimated from like compounds, by learned potentials and a fit to DFT's volumes"}, "ground_state": {"method": "r²SCAN+rVV10", "program": "dft", "energy_above_hull_meV_per_atom": 0, "magnetic_order": "none"}, "run_times": {"this_property": ["r²SCAN+rVV10 single point with band energies, 5 runs (14 atoms, 36 k-points): from 12 s (bands at 36 k-points) to 40 s (bands at 320 k-points) on 16 vCPUs (Intel Xeon), summing to 2.3 min.", "r²SCAN+rVV10 single point with band energies (14 atoms, 36 k-points, bands at 1 k-point): 14 s on 4 vCPUs (Intel Xeon).", "BoltzTraP2, band interpolation and Boltzmann transport (14 atoms, 4 bands, 458 irreducible k-points): 3 s on 4 vCPUs (Intel Xeon).", "Together these used 38 vCPU-minutes."]}}